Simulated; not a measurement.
{"film": "amorphous Ga–Zn oxide (Ga:Zn = 1:1)", "defect": "one H in an oxygen vacancy", "series": "Single H atoms in oxygen vacancies in amorphous Ga–Zn oxide (Ga:Zn = 1:1), from site to site", "method": "Plane-wave PAW DFT in our DFT code, at the one k-point (¼, ¼, ¼) and at the film's own fixed lattice. r²SCAN found the structures, with the middle of a smooth cutoff at 330 eV in the searches and then at 540 eV. HSE06, DD-PBE0 and HISS are single points at those structures, at 510 eV. DD-PBE0 has 1/ε∞ = 0.306 of exact exchange, by the film's calculated ε∞, and HISS is a double range-separated hybrid. An even number of electrons was relaxed without spin, and then tested for a lower magnetic state in r²SCAN, but in the hybrids only at saddles with a narrow gap. \"HSE06, relaxed\" is no single point, but has each structure converged again in HSE06. At each charge DFT relaxed starting structures about the site, and for a full shell that stayed there a learned potential proposed more. The lowest form at the site was taken, which needn't be the lowest in the cell. Where hops were searched, it then settled, step by step, into any lower minimum that it reaches with its electrons kept, either over less than 0.2 eV or, if that minimum is no hop away, by a way no higher than its lowest hop. Values are for the settled form unless they say otherwise. Only forms with the H on metal were searched, and a hydroxyl beside trapped electrons may lie lower. Further electrons count as the defect's if a metal within 4.2 Å of the H has a good share of them, so their trap may be a new bond beside it. Some starts at −1 moved metals or an O by 1 to 3 Å to make room for one, and how fast such a form arises is unknown. The learned potential followed up only the first round of those starts, and only where that gave a new or lower form. A hop moves an O or H by over 1.5 Å to another site, or changes what an H is bonded to. It keeps any trapped electrons at every minimum and saddle on its way, and in r²SCAN has a barrier back of at least 0.15 eV. Its barrier is r²SCAN's highest saddle over the start, with no zero-point energy or correction for images. Where it has several, those within 0.1 eV of that one were tested too, and some lower ones, as where its prefactor is large. Its rate adds the waiting time over any of them that lengthens the wait by a quarter or more in some method. An untested one may still be the slowest. A rate is along that one way, and counts no time in any minimum but the start. A hop's end may fall further. A single hop may be undone, so these aren't the activation energies of diffusion. Climbing-image nudged elastic bands (NEBs) ran towards the likeliest neighbouring minima. A saddle was sought at each hump, and any that converged was relaxed down both sides, until saddles, or NEBs with no hump, joined the two ends, or a few rounds had run. The lowest hops found are given, with each sort of end in turn. Rates are from harmonic transition-state theory with quantum modes and no thermal expansion, times Skodje and Truhlar's tunnelling factor for a parabolic barrier. A prefactor is one saddle's rate divided by exp(−barrier/kT), so it includes the zero-point energy, which the barrier leaves out. Every method's rate has r²SCAN's prefactor, in which any other mode within 15 cm⁻¹ of zero counts as 15. The modes are the whole cell's, at the lower cutoff. Structures and charges are r²SCAN's. In, Ga and Zn count as bonded to O within 2.65, 2.35 and 2.5 Å, and to H within 2.45, 2.2 and 2.25. A bond to O is broken or made if it passes that by 0.15 Å on both sides. Coordinates are in Å from the O, the vacant site, the H or the middle of two H.", "film's_making": "The film is modelled by 8 cubic, periodic and stoichiometric cells of 162 atoms, with no surface and no hydrogen of their own. A learned potential cooled each from a melt, at 10 K/ps from 1,900 to 700 K, at no pressure. r²SCAN relaxed the cells to zero pressure, though a cube keeps a shear stress of about 1 GPa, and aged them: it put a vacancy (neutral, and +2) or a proton at each O, or a hydride beside each metal atom, relaxed, undid that and relaxed again, and kept any form that was over 0.04 eV lower with no O–O or metal–metal bond. A wider search can still find lower ones. A sputtered or ALD film isn't made so, and its structure may differ.", "known_errors": "At 34 sites r²SCAN's search was repeated with twice the effort and another seed. Of their 50 lowest barriers, 37 stayed within 0.05 eV. The rest moved by a median of 24%, and three several-fold, mostly as the defect began in another form. At the full cutoff and with opposite finite differences, 12 hops' r²SCAN prefactors moved by 0.08 of a decade (root mean square; 20%), but the harmonic approximation itself wasn't tested. Converged again in cells eight times as large, in r²SCAN at the lower cutoff, 61 barriers moved by 0.10 eV (root mean square; 12% of their mean), and most where the defect rearranges the film widely. Nine more had saddles whose filled level lay over r²SCAN's conduction edge or within 0.3 eV of it, and at least four of those ionised. Even with their electrons kept at the defect, the nine fell by 25% on average (17% in HSE06 at those structures), and two by over 75%. At the same structures, 31 r²SCAN barriers differed in VASP by 0.05 eV (root mean square; 6%). Against the RPA at the same structures, 36 barriers of defects with H were on average 12% lower in r²SCAN, and 7 to 8% in HSE06 and DD-PBE0, while HISS's scattered by 12%. For 24 of bare vacancies, the root mean square difference was 5% in HSE06 and DD-PBE0, 10% in r²SCAN and 14% in HISS.", "lab_check": "We found no measured barrier or rate that is known to be this defect's, so these values are unchecked. Models of films' anneals and transistors' drift that were built on like calculations have missed their tests against measurements.", "cell": {"atoms": "Ga36 Zn36 O90", "side_Å": 12.66, "film's_density_g/cm³": 5.17}, "site": "cell 6, site 89 (Ga2Zn), an O that was chosen at random, apart from its cell's others", "charges": [{"charge": "+1", "start": {"vacant_O_site_in_the_perfect_film": {"its_metals_(and_how_many_O_each_has)": "Ga at 1.83 Å (4 O), Ga at 1.88 Å (4 O), Zn at 1.99 Å (4 O)", "Bader_charge_e": -1.32, "electron's_potential_energy_over_the_mean_at_O_eV": -0.41}, "hydrogen_is": "H on metal", "hydrogen": [{"nearest_O_Å": 2.851, "its_metals": "Ga at 1.62 Å (3 O), Zn at 1.94 Å (3 O)", "Bader_charge_e": -0.43}]}, "search": "36 relaxations at neighbouring places, 28 NEBs and 39 saddles", "hops": [{"hop": "the O about the H rearrange", "saddles_on_the_way": 2, "H_moves_Å": [1.47], "film's_change": {"furthest_move": "O by 2.14 Å", "move_over_0.5_Å": "6 O and 1 Ga", "bonds_broken": "2 Ga–O and 3 Zn–O", "bonds_made": "2 Ga–O and 1 Zn–O"}, "saddle": {"its_unstable_mode_moves_most": "O", "hydrogen": [{"nearest_O_Å": 2.618, "its_metals": "Ga at 1.64 Å (3 O), Zn at 1.74 Å (3 O)", "Bader_charge_e": -0.43}], "moving_O's_metals": "Ga at 1.79 Å (4 O), Zn at 1.92 Å (4 O), Ga at 2.17 Å (5 O)", "atoms_within_3.5_Å_of_the_moving_O_xyz": "O 0.00 0.00 0.00; Ga 1.61 -0.32 -0.71; Zn -1.84 0.02 -0.55; Ga 0.66 -0.38 2.03; O 2.20 -0.86 1.01; Ga 0.38 2.49 0.67; H 0.40 2.40 -0.97; O -2.19 0.93 1.22; O 0.44 1.44 2.25; O -0.70 -1.64 2.26; Zn -0.74 -2.93 0.78; O 2.85 1.15 -0.95; O 1.99 -0.81 -2.41; O 0.82 -3.21 -0.25; O -2.26 0.86 -2.41", "imaginary_wavenumber_cm⁻¹": 94}, "end": {"hydrogen_is": "H on metal", "hydrogen": [{"nearest_O_Å": 2.509, "its_metals": "Zn at 1.59 Å (3 O), Ga at 2.03 Å (4 O)", "Bader_charge_e": -0.44}]}, "end_over_the_start_eV": {"r²SCAN": 0.22, "HSE06": 0.24, "DD-PBE0": 0.29, "HISS": 0.37, "HSE06, relaxed": 0.23}, "barrier_eV": {"r²SCAN": 0.74, "HSE06": 0.77, "DD-PBE0": 0.81, "HISS": 0.85, "HSE06, relaxed": 0.77}, "barrier's_range_across_methods": {"eV": 0.11, "percent_of_their_mean": 14}, "repeats": [{"method": "Exact exchange with RPA correlation in our DFT code, on r²SCAN's orbitals, with a screening cutoff of 200 eV and at the same k-point and structures. The program warns of so coarse a mesh, but in one InGaZnO₄ cell a 2×2×2 one moved a level and two barriers by under 0.01 eV (about 1% of a barrier).", "barrier_eV": 0.81}], "zero-point_change_eV": -0.02, "rates": {"100 °C": {"prefactor_THz": 30.0, "log10_of_the_rate_per_second": {"r²SCAN": 3.5, "HSE06": 3.1, "DD-PBE0": 2.5, "HISS": 2.0, "HSE06, relaxed": 3.1}, "range_in_decades": 1.5, "H's_rate_over_D's": 1.0}, "250 °C": {"prefactor_THz": 30.0, "log10_of_the_rate_per_second": {"r²SCAN": 6.3, "HSE06": 6.1, "DD-PBE0": 5.7, "HISS": 5.3, "HSE06, relaxed": 6.1}, "range_in_decades": 1.1, "H's_rate_over_D's": 1.0}, "400 °C": {"prefactor_THz": 29.0, "log10_of_the_rate_per_second": {"r²SCAN": 7.9, "HSE06": 7.7, "DD-PBE0": 7.4, "HISS": 7.1, "HSE06, relaxed": 7.7}, "range_in_decades": 0.8, "H's_rate_over_D's": 1.0}}}, {"hop": "H moves among the metals", "saddles_on_the_way": 5, "H_moves_Å": [2.64], "film's_change": {"furthest_move": "Ga by 2.09 Å", "move_over_0.5_Å": "3 Ga, 5 Zn and 5 O", "bonds_broken": "5 Ga–O and 8 Zn–O", "bonds_made": "4 Ga–O and 5 Zn–O"}, "saddle": {"its_unstable_mode_moves_most": "H", "hydrogen": [{"nearest_O_Å": 2.552, "its_metals": "Zn at 1.55 Å (3 O)", "Bader_charge_e": -0.36}], "atoms_within_3.5_Å_of_the_moving_H_xyz": "H 0.00 0.00 0.00; Zn -0.49 -0.85 -1.19; O 1.42 0.31 2.09; O 1.53 -1.49 -1.76; Zn 1.18 2.36 -1.05; O -2.29 0.05 -1.72; Ga 2.56 -0.76 1.21; O -1.84 0.27 2.35; Zn 0.69 2.28 1.91; O 0.17 3.14 0.31; O 1.76 1.27 -2.52; Ga 2.77 -0.18 -1.90; O 3.38 0.21 -0.14; O -0.86 -2.22 -2.48; Ga -2.39 1.88 -1.70", "imaginary_wavenumber_cm⁻¹": 119}, "end": {"hydrogen_is": "H on metal", "hydrogen": [{"nearest_O_Å": 2.634, "its_metals": "Zn at 1.66 Å (3 O), Zn at 1.78 Å (4 O)", "Bader_charge_e": -0.42}]}, "end_over_the_start_eV": {"r²SCAN": 0.73, "HSE06": 0.81, "DD-PBE0": 0.84, "HISS": 0.93, "HSE06, relaxed": 0.8}, "barrier_eV": {"r²SCAN": 0.89, "HSE06": 0.99, "DD-PBE0": 1.01, "HISS": 1.09, "HSE06, relaxed": 0.98}, "barrier's_range_across_methods": {"eV": 0.21, "percent_of_their_mean": 21}, "zero-point_change_eV": -0.04, "rates": {"100 °C": {"prefactor_THz": 110.0, "log10_of_the_rate_per_second": {"r²SCAN": 2.1, "HSE06": 0.7, "DD-PBE0": 0.3, "HISS": -0.7, "HSE06, relaxed": 0.8}, "range_in_decades": 2.8, "H's_rate_over_D's": 1.2}, "250 °C": {"prefactor_THz": 100.0, "log10_of_the_rate_per_second": {"r²SCAN": 5.5, "HSE06": 4.5, "DD-PBE0": 4.2, "HISS": 3.5, "HSE06, relaxed": 4.6}, "range_in_decades": 2.0, "H's_rate_over_D's": 1.1}, "400 °C": {"prefactor_THz": 100.0, "log10_of_the_rate_per_second": {"r²SCAN": 7.4, "HSE06": 6.6, "DD-PBE0": 6.4, "HISS": 5.8, "HSE06, relaxed": 6.7}, "range_in_decades": 1.6, "H's_rate_over_D's": 1.1}}}, {"hop": "from H on metal to a hydroxyl", "saddles_on_the_way": 1, "H_moves_Å": [1.36], "film's_change": {"furthest_move": "O by 0.95 Å", "move_over_0.5_Å": "1 O", "bonds_broken": "1 Zn–O", "bonds_made": "1 Zn–O"}, "saddle": {"its_unstable_mode_moves_most": "H", "hydrogen": [{"nearest_O_Å": 1.406, "next_O_Å": 2.93, "between_those_O_Å": 3.56, "nearest_O's_metals": "Ga at 1.78 Å (4 O), Zn at 1.88 Å (4 O)", "its_metals": "Ga at 1.75 Å (3 O), Zn at 2.01 Å (3 O)", "Bader_charge_e": -0.03}], "atoms_within_3.5_Å_of_the_moving_H_xyz": "H 0.00 0.00 0.00; O -0.42 -1.31 -0.29; Ga 0.27 1.19 1.25; Zn 0.14 1.03 -1.72; Ga 0.92 -2.48 -0.12; Zn -2.26 -1.38 0.04; O 0.22 0.10 2.92; O -2.29 -0.44 1.82; O 3.07 -0.26 0.02; O -0.95 2.47 1.73; O 2.06 0.80 -2.30; O 1.68 -2.24 1.61; O 1.96 2.04 1.60; O -0.21 -0.01 -3.31; O -2.73 -0.54 -1.84; O -1.44 2.23 -2.06; Ga 2.86 -0.78 -1.74; O 1.93 -2.36 -1.61", "imaginary_wavenumber_cm⁻¹": 1050}, "end": {"hydrogen_is": "a hydroxyl", "hydrogen": [{"nearest_O_Å": 0.988, "next_O_Å": 2.7, "between_those_O_Å": 2.84, "nearest_O's_metals": "Ga at 1.82 Å (4 O), Zn at 1.95 Å (4 O)", "Bader_charge_e": 0.53}], "trapped_electrons": {"of_the_highest_filled_level": "Ga with 3 O has 21% (and gains 0.85 e), Zn with 3 O has 14% (and gains 0.34 e)", "closest_of_those_metals": "Ga–Zn at 2.65 Å, against 3.34 in the perfect film"}}, "end_over_the_start_eV": {"r²SCAN": 0.73, "HSE06": 0.71, "DD-PBE0": 0.78, "HISS": 0.95, "HSE06, relaxed": 0.7}, "barrier_eV": {"r²SCAN": 1.3, "HSE06": 1.36, "DD-PBE0": 1.46, "HISS": 1.64, "HSE06, relaxed": 1.36}, "barrier's_range_across_methods": {"eV": 0.33, "percent_of_their_mean": 23}, "zero-point_change_eV": -0.1, "rates": {"100 °C": {"prefactor_THz": 2000.0, "log10_of_the_rate_per_second": {"r²SCAN": -2.3, "HSE06": -3.1, "DD-PBE0": -4.4, "HISS": -6.8, "HSE06, relaxed": -3.1}, "range_in_decades": 4.5, "H's_rate_over_D's": 2.8}, "250 °C": {"prefactor_THz": 780.0, "log10_of_the_rate_per_second": {"r²SCAN": 2.3, "HSE06": 1.8, "DD-PBE0": 0.8, "HISS": -0.9, "HSE06, relaxed": 1.8}, "range_in_decades": 3.2, "H's_rate_over_D's": 2.0}, "400 °C": {"prefactor_THz": 530.0, "log10_of_the_rate_per_second": {"r²SCAN": 5.0, "HSE06": 4.5, "DD-PBE0": 3.8, "HISS": 2.5, "HSE06, relaxed": 4.5}, "range_in_decades": 2.5, "H's_rate_over_D's": 1.7}}}]}], "note_on_the_runs": "A run of rough relaxations has up to four, with the time of all and the steps of the longest.", "run_times": ["rough r²SCAN relaxations of a search, in our DFT code, 9 runs (162 atoms): 451 to 1,425 s each on 4 vCPUs (AMD EPYC, Intel Xeon).", "rough r²SCAN bands, with their saddles and descents, in our DFT code, 28 runs (162 atoms): 407 to 4,829 s each on 4 vCPUs (AMD EPYC, Intel Xeon).", "r²SCAN saddle search and single point, in our DFT code, 3 runs (162 atoms): 167 to 314 s each on 8 vCPUs (AMD EPYC).", "single points in HSE06, DD-PBE0, HISS, with the search for lower states, in our DFT code, 6 runs (162 atoms): 40 to 61 s each on one H100.", "HSE06 saddle search and single point, in our DFT code, 3 runs (162 atoms): 25 to 35 s each on one H100.", "r²SCAN relaxation and single point, in our DFT code, 3 runs (162 atoms): 165 to 210 s each on 8 vCPUs (AMD EPYC, Intel Xeon).", "HSE06 relaxation and single point, in our DFT code, 3 runs (162 atoms): 21 to 38 s each on one H100.", "the whole cell's rough r²SCAN force constants, by finite differences, in our DFT code, 5 runs (162 atoms): 158 to 202 s each on one H100.", "single point with r²SCAN, then the RPA, in our DFT code, 2 runs (162 atoms): 85 to 90 s each on one H100.", "single points in r²SCAN, HSE06, DD-PBE0, HISS, with the search for lower states, in our DFT code, 2 runs (162 atoms): 38 to 50 s each on one H100."]}